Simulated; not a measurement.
{"formula": "Zr4SnSb7", "space_group": "Pm", "property": "plasma frequency and Fermi velocity", "method": {"name": "r²SCAN", "program": "The DFT code and BoltzTraP2 26.3.1", "known_error": "In our tests on 28 metals, its plasma frequencies missed the measured ones by 13% in the median and were mostly too high, most of all in the magnets Fe and FeSn, at 1.7 and 2.6 times the measured."}, "notes": ["BoltzTraP2 interpolated the bands from 3995 irreducible k-points. The sums over the Fermi surface are at 300 K, without spin–orbit coupling. The plasma frequency is Drude's, unscreened. All electrons are taken to have one mean free path λ, which isn't calculated. Correlations that make electrons heavier are left out."], "structure": {"cell": {"a": 7.401, "b": 4.017, "c": 9.76, "beta": 90}, "sites": [["Zr", "1a", 0, 0, 0], ["Zr", "1a", 0.5003, 0, 0.1807], ["Zr", "1b", 0.0231, 0.5, 0.5035], ["Zr", "1b", 0.5246, 0.5, 0.6759], ["Sn", "1a", 0.3967, 0, 0.8869], ["Sb", "1a", 0.3326, 0, 0.4891], ["Sb", "1a", 0.8332, 0, 0.6922], ["Sb", "1a", 0.8952, 0, 0.2949], ["Sb", "1b", 0.139, 0.5, 0.7969], ["Sb", "1b", 0.1911, 0.5, 0.1892], ["Sb", "1b", 0.6317, 0.5, 0.3854], ["Sb", "1b", 0.6846, 0.5, 0.9878]], "relaxed_in": "r²SCAN", "starting_structure": "a guess, made by putting other elements into another crystal's structure, and relaxing or resizing it with learned potentials"}, "values": {"plasma_frequency_eV": 2.42, "rms_fermi_velocity_1e5_m_per_s": 4.56, "resistivity_times_mean_free_path_1e-16_ohm_m2": 40.3, "lowest_plasma_frequency_eV": 0.91, "highest_plasma_frequency_eV": 3.15, "resistivity_times_mean_free_path_along_best_axis_1e-16_ohm_m2": 25.0, "resistivity_times_mean_free_path_along_worst_axis_1e-16_ohm_m2": 213}, "ground_state": {"method": "r²SCAN", "program": "dft", "energy_above_hull_meV_per_atom": 0, "magnetic_order": "none"}, "notes_on_the_results": {"notes": ["The plasma frequency is 3.15 eV along b, 2.62 along a and 0.91 along c, with a root mean square of 2.42. On their own k-mesh, these sums have 0.26 states per eV and atom at the Fermi level.", "The resistivity times λ is 25.0 × 10⁻¹⁶ Ω m² along b, 33.8 along a and 213 along c, with a harmonic mean of 40.3."]}, "run_times": {"this_property": ["r²SCAN single point with band energies, 11 runs (12 atoms, 144 k-points): from 16 s (bands at 74 k-points) to 2.2 min (bands at 1,332 k-points) on 16 vCPUs (AMD EPYC), summing to 14 min.", "BoltzTraP2, band interpolation and Boltzmann transport, 4 runs (12 atoms): from 3 s (6 bands, 74 irreducible k-points) to 8 s (8 bands, 1,411 irreducible k-points) on 4 vCPUs (Intel Xeon), summing to 17 s.", "BoltzTraP2, band interpolation and Boltzmann transport (12 atoms, 8 bands, 3,995 irreducible k-points): 42 s on 32 vCPUs (AMD EPYC).", "Together these used 4.0 vCPU-hours."]}}